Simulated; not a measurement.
{"formula": "Y6BTe5", "space_group": "C2/m", "property": "plasma frequency and Fermi velocity", "method": {"name": "r²SCAN+rVV10", "program": "The DFT code and BoltzTraP2 26.3.1", "known_error": "In our tests on 28 metals, its plasma frequencies missed the measured ones by 13% in the median and were mostly too high, most of all in the magnets Fe and FeSn, at 1.7 and 2.6 times the measured."}, "notes": ["BoltzTraP2 interpolated the bands from 553 irreducible k-points. The sums over the Fermi surface are at 300 K, without spin–orbit coupling. The plasma frequency is Drude's, unscreened. All electrons are taken to have one mean free path λ, which isn't calculated. Correlations that make electrons heavier are left out."], "structure": {"cell": {"a": 7.445, "b": 12.795, "c": 7.373, "beta": 109.41}, "sites": [["Y", "4i", 0.2099, 0, 0.7722], ["Y", "8j", 0.2158, 0.1445, 0.2176], ["B", "2a", 0, 0, 0], ["Te", "2d", 0, 0.5, 0.5], ["Te", "4g", 0, 0.336, 0], ["Te", "4h", 0, 0.1795, 0.5]], "relaxed_in": "r²SCAN+rVV10", "starting_structure": "a guess, made by putting other elements into another crystal's structure, and relaxing or resizing it with learned potentials"}, "values": {"plasma_frequency_eV": 3.23, "rms_fermi_velocity_1e5_m_per_s": 4.78, "resistivity_times_mean_free_path_1e-16_ohm_m2": 23.4, "lowest_plasma_frequency_eV": 3.11, "highest_plasma_frequency_eV": 3.36, "resistivity_times_mean_free_path_along_best_axis_1e-16_ohm_m2": 20.7, "resistivity_times_mean_free_path_along_worst_axis_1e-16_ohm_m2": 25.4}, "ground_state": {"method": "r²SCAN+rVV10", "program": "dft", "energy_above_hull_meV_per_atom": 0, "magnetic_order": "none"}, "notes_on_the_results": {"notes": ["The plasma frequency is 3.36 eV along b, 3.21 at 14° from a and 3.11 at 14° from the normal to the ab plane, with a root mean square of 3.23. On their own k-mesh, these sums have 0.48 states per eV and atom at the Fermi level.", "The resistivity times λ is 20.7 × 10⁻¹⁶ Ω m² along b, 24.7 at 9° from a and 25.4 at 9° from the normal to the ab plane, with a harmonic mean of 23.4."]}, "run_times": {"this_property": ["r²SCAN+rVV10 single point with band energies, 5 runs (12 atoms, 135 k-points): from 16 s (bands at 88 k-points) to 30 s (bands at 553 k-points) on 16 vCPUs (AMD EPYC), summing to 2.0 min.", "BoltzTraP2, band interpolation and Boltzmann transport, 3 runs (12 atoms, 4 bands): from 2 s (88 irreducible k-points) to 4 s (553 irreducible k-points) on 4 vCPUs (AMD EPYC), summing to 8 s.", "Together these used 32 vCPU-minutes."]}}